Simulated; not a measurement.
{"series": "Ordered monolayers: R–SH → RS* + H*; bare rutile GeO₂(110); 3.74 molecules per nm²", "what_changes": "the tail", "about": "These values are gathered from the members' own records, and the series may have further members that aren't given here. A pair of members is compared in the methods that have both. The methods disagree on it if two put it in opposite orders, each by more than any stated margin, and it's otherwise too close to tell if one is within that margin. Signs are counted likewise. A percentage is null where the mean size is within the margin. Agreement between methods doesn't show that they're right.", "quantities": [{"quantity": "the energy of the equation, per molecule, in eV", "methods_and_checks": ["Plane-wave PAW DFT in VASP 6.6.1, at 0 K with no vibrations. rev-vdW-DF2 relaxed the structures, and r²SCAN+rVV10, optB88-vdW and BEEF-vdW are single points on those. These calculations missed our marks against measured monolayers, as their changes of work function are off by 69 to 87%, mostly too negative, and their energies are unchecked. A second, harder search of 55 random layers found a packing over 0.1 eV lower for 3 of them, by up to 0.3 eV (16%). It moved their changes of work function, which depend strongly on the packing, by about 0.14 eV (12%) on average, and by up to 1.6 eV."], "members": [{"member": "R = butyl", "rev-vdW-DF2": -1.44, "r²SCAN+rVV10": -1.63, "optB88-vdW": -1.59}, {"member": "R = phenyl", "rev-vdW-DF2": -1.33, "r²SCAN+rVV10": -1.51, "optB88-vdW": -1.49}, {"member": "R = octyl", "rev-vdW-DF2": -1.82, "r²SCAN+rVV10": -2.02, "optB88-vdW": -2.12, "BEEF-vdW": -1.2}, {"member": "R = 1H,1H,2H,2H-perfluorodecyl", "rev-vdW-DF2": -1.85, "r²SCAN+rVV10": -2.19, "optB88-vdW": -2.37, "BEEF-vdW": -1.6}, {"member": "R = octadecyl", "rev-vdW-DF2": -2.7, "r²SCAN+rVV10": -2.92, "optB88-vdW": -3.35, "BEEF-vdW": -1.87}]}, {"quantity": "the change of work function, in eV", "methods_and_checks": ["Plane-wave PAW DFT in VASP 6.6.1, at 0 K with no vibrations. rev-vdW-DF2 relaxed the structures, and r²SCAN+rVV10, optB88-vdW and BEEF-vdW are single points on those. These calculations missed our marks against measured monolayers, as their changes of work function are off by 69 to 87%, mostly too negative, and their energies are unchecked. A second, harder search of 55 random layers found a packing over 0.1 eV lower for 3 of them, by up to 0.3 eV (16%). It moved their changes of work function, which depend strongly on the packing, by about 0.14 eV (12%) on average, and by up to 1.6 eV."], "members": [{"member": "R = butyl", "rev-vdW-DF2": -1.89, "r²SCAN+rVV10": -1.9, "optB88-vdW": -1.89, "BEEF-vdW": -1.82}, {"member": "R = phenyl", "rev-vdW-DF2": -1.9, "r²SCAN+rVV10": -1.9, "optB88-vdW": -1.91, "BEEF-vdW": -1.83}, {"member": "R = octyl", "rev-vdW-DF2": -1.83, "r²SCAN+rVV10": -1.84, "optB88-vdW": -1.83, "BEEF-vdW": -1.78}, {"member": "R = 1H,1H,2H,2H-perfluorodecyl", "rev-vdW-DF2": -0.48, "r²SCAN+rVV10": -0.47, "optB88-vdW": -0.47, "BEEF-vdW": -0.4}, {"member": "R = octadecyl", "rev-vdW-DF2": -1.83, "r²SCAN+rVV10": -1.84, "optB88-vdW": -1.84, "BEEF-vdW": -1.78}], "agreement": {"margin": 0.3, "all methods": {"on_each_member's_sign": {"agree": 5, "disagree": 0}, "on_each_pair's_order": {"agree": 4, "disagree": 0, "too_close_to_tell": 6}}, "r²SCAN+rVV10 against rev-vdW-DF2": {"on_each_member's_sign": {"agree": 5, "disagree": 0}, "on_each_pair's_order": {"agree": 4, "disagree": 0, "too_close_to_tell": 6}, "mean_difference": -0.004, "mean_absolute_difference_as_percent_of_the_mean_size": 0.5, "mean_absolute_difference_in_changes_between_members_as_percent_of_their_mean_size": 1.7}, "optB88-vdW against rev-vdW-DF2": {"on_each_member's_sign": {"agree": 5, "disagree": 0}, "on_each_pair's_order": {"agree": 4, "disagree": 0, "too_close_to_tell": 6}, "mean_difference": -0.002, "mean_absolute_difference_as_percent_of_the_mean_size": 0.4, "mean_absolute_difference_in_changes_between_members_as_percent_of_their_mean_size": 1.7}, "BEEF-vdW against rev-vdW-DF2": {"on_each_member's_sign": {"agree": 5, "disagree": 0}, "on_each_pair's_order": {"agree": 4, "disagree": 0, "too_close_to_tell": 6}, "mean_difference": 0.064, "mean_absolute_difference_as_percent_of_the_mean_size": 4.0, "mean_absolute_difference_in_changes_between_members_as_percent_of_their_mean_size": 2.8}}}]}